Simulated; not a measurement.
{"formula": "BaCdScF7", "space_group": "Cmcm", "property": "effective masses", "method": {"name": "r²SCAN without spin–orbit coupling or phonons, as the bare bands' conductivity masses, averaged over each edge's carriers at 300 K", "program": "The DFT code and BoltzTraP2 26.3.1", "known_error": "We have no test on bands as narrow as its holes', whose masses depend strongly on the functional, and whose real carriers often hop as small polarons, while in our tests the electrons' masses of 12 semiconductors were 8% off HSE06's."}, "notes": ["A carrier's mass is the harmonic mean over directions.", "The distance to the next band is the least at one k-point, among the states within 0.1 eV of the edge.", "Values are capped at 50 mₑ. A heavier mass is only rough, and the interpolation's noise can make it far too light.", "Coordinates of k are in the reciprocal axes of the conventional cell.", "The remaining notes are on the crystal's structure and ground state.", "The gap of a halide in r²SCAN is typically 25 to 35% too narrow, by our tests."], "caution": "Some of these results are doubtful; see the notes after them.", "values": {"electron_mass_mₑ": 0.73, "electron_masses_by_direction_mₑ": {"along a": 0.65, "along c": 0.68, "along b": 0.91}, "electron_density_of_states_mass_mₑ": 0.72, "effective_density_of_conduction_states_at_300_K_per_cm3": 1.5e+19, "conduction_bottom_at": "Γ", "distance_to_the_next_conduction_band_eV": 0.81, "hole_mass_mₑ": 9.0, "hole_masses_by_direction_mₑ": {"along a": 4.3, "along c": 12, "along b": "over 50"}, "hole_density_of_states_mass_mₑ": 14, "effective_density_of_valence_states_at_300_K_per_cm3": 1.4e+21, "valence_top_at": "zone-boundary point k = (0.5, 0.5, 0)", "distance_to_the_next_valence_band_eV": 0.0}, "structure": {"cell": {"a": 5.432, "b": 13.318, "c": 7.601}, "sites": [["Ba", "4c", 0, 0.2963, 0.25], ["Cd", "4a", 0, 0, 0], ["Sc", "4c", 0, 0.6087, 0.25], ["F", "4c", 0, 0.7602, 0.25], ["F", "8g", 0.2397, 0.481, 0.25], ["F", "16h", 0.2499, 0.3643, 0.553]], "relaxed_in": "r²SCAN", "starting_structure": "a guess, made by putting other elements into another crystal's structure, and relaxing or resizing it with learned potentials"}, "ground_state": {"method": "r²SCAN", "program": "dft", "energy_above_hull_meV_per_atom": 3, "magnetic_order": "none"}, "notes_on_the_results": {"notes": ["Holes, whose edge lies at the zone-boundary point k = (0.5, 0.5, 0): 4.32 mₑ along a, 11.8 along c and 58 along b, with a harmonic mean of 9.01. Their density-of-states mass, with all bands and valleys, is 14.5 mₑ. At the edge's own wavevector, the next band lies 0.17 eV lower. Among the states within 0.1 eV of the edge, that vertical distance falls to zero.", "HSE06 puts the valence top at zone-boundary point k = (0, 1, 0), so the holes' masses may differ from these."]}, "run_times": {"this_property": ["r²SCAN single point with band energies, 6 runs (20 atoms, 45 k-points): from 9 s (bands at 95 k-points) to 43 s (bands at 320 k-points) on 16 vCPUs, summing to 2.4 min.", "r²SCAN single point with band energies (20 atoms, 45 k-points, bands at 1 k-point): 16 s on 4 vCPUs (Intel Xeon).", "BoltzTraP2, band interpolation and Boltzmann transport (20 atoms, 7 bands, 607 irreducible k-points): 16 s on 4 vCPUs (AMD EPYC).", "Together these used 40 vCPU-minutes."]}}